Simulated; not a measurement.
{"material": "I4/mcm TiSb₂(110) on P4/nmm LaOF(001)", "family": "metals on semiconductors and insulators", "design": {"substrate": "LaOF", "film": "TiSb2", "fit": 1}, "method": "One abrupt interface between two stoichiometric slabs in vacuum, at 0 K, with the film strained to the substrate. Indices are on the axes of each space group's standard setting. Each crystal was relaxed beforehand in r²SCAN+rVV10 in VASP. The learned potential PET-MAD ranked its faces and endings, and with D3 chose the arrangement, and but for magnetic metals and some other magnets set the film's thinning and inner displacements and each slab's far face, which DFT holds as they are. r²SCAN+rVV10 in our DFT code (PAW, 480 eV, dipole correction) relaxed up to 6 Å on each side of the interface, and the same atoms of each slab alone, for up to three pairs of endings. The values are those of the pair with the highest work of separation less the cost of its two cuts, which is the potential's less what the bare slabs gain in DFT. Band edges are those of the unstrained bulk crystals in HSE06, plus any spin–orbit shift from r²SCAN in VASP, lined up by the atoms' potentials in each slab's middle, and followed to the interface along any field there.", "check_against_measurements": {"summary": "The barriers were compared with published measurements on 249 pairs, whatever face was measured and with a pair's two barriers related by its measured gap, and were 0.45 eV off for electrons and 0.53 for holes (root mean square), with the largest misses on wide gaps. Their differences between two substrates under one metal beat predicting none, though for electrons only narrowly without the gaps of over 5 eV, but those between two metals on one substrate didn't: they were 0.44 eV off against 0.38, though 70% of those measured at 0.2 eV or more had the right sign. The works were compared with those of 62 pairs, mostly from liquid drops on ceramics or glass and then raised by 28% (the median by which the solid metals' calculated surface energies exceed their liquids' measured surface tensions), and were 0.76 J/m² too high on average, most of all on nitrides, SiC and diamond, and their differences were worse than predicting none (1.04 against 0.54 J/m²). The dipole is unchecked. Where two metals' barriers were calculated to differ by 0.65 eV or more, the measured difference was typically a third of that, so a ranking of metals is the calculation's, and may not hold in real contacts. The 25 electron barriers that were calculated at 0.6 eV or less, with 1.5 eV or more for holes, were 0.5 eV too low on average. About a fifth of the library was added after this comparison: most of its magnets, ordered alloys and semimetals, every crystal of over 24 atoms, and those with Pr, Nd or a noble gas. Eleven electron barriers with those metals, seven of them Cr's, were then 0.77 eV off, or 0.43 without Cr on BN, which was 2.2 eV too low. Three more were stopped unfinished.", "properties": {"electron barrier": {"bar": "missed, with an error in a change of substrate of 0.63 eV, against a bar of 0.40 and 1.31 for predicting no change", "least_change_taken_as_resolved": "0.65 eV"}, "hole barrier": {"bar": "missed, with an error in a change of substrate of 0.80 eV, against a bar of 0.40 and 1.71 for predicting no change", "least_change_taken_as_resolved": "0.8 eV"}}, "failed": {"a barrier's change between two metals on one substrate": "an error of 0.44 eV, against a bar of 0.40 and 0.38 for predicting no change", "work of separation": "an error in a change of 1.04 J/m², against a bar of 0.45 and 0.54 for predicting no change"}}, "known_limit": "Against measurements of liquid metals on crystals with a gap, this method's works of separation did worse than predicting no change. They are those of ideal, clean faces, and can be many times the measured ones, above all on diamond, SiC and nitrides.", "warnings": ["Nothing tests how far the two crystals would react in time, or whether this interface could be grown. Other faces, endings or oxygen contents can give very different values."], "caution": "Some of these results are doubtful; see the notes after them.", "substrate": {"formula": "LaOF", "space_group": "P4/nmm", "lattice_lengths_A": [4.059, 4.059, 5.797], "face": "(001)", "cells_in_the_ending": 1, "outer_planes_before_relaxing": "F, La at 1.6 Å, O₂ at 2.9 Å (the cut goes through a plane of F₂, and leaves it partly filled, with F)", "on_the_relaxed_bare_face": "each element's outermost atom lies at a depth of 0.0 Å for F, 1.3 Å for La and 2.5 Å for O", "hse06_gap_eV": 6.39, "r2scan_rvv10_gap_without_spin_orbit_coupling_eV": 5.02, "spin_orbit_coupling_included": true, "bare_ionisation_energy_eV": 7.66, "bare_electron_affinity_eV": 1.26}, "film": {"formula": "TiSb2", "space_group": "I4/mcm", "lattice_lengths_A": [6.677, 6.677, 5.785], "face": "(110)", "cells_in_the_ending": 1, "outer_planes_before_relaxing": "Sb, Ti₂ at 0.9 Å, Sb at 1.9 Å", "on_the_relaxed_bare_face": "each element's outermost atom lies at a depth of 0.0 Å for Sb and 1.1 Å for Ti", "note": "The lattice lengths are the unstrained crystal's, and the bare levels the strained film's.", "bare_work_function_eV": 4.63}, "fit": "3 cells of TiSb₂(110) on 5 of LaOF(001), with [001] along [110], in 82.4 Å² and 174 atoms; the film is strained by +1.3% and −0.8% in the plane and +0.1% along its normal", "values": {"electron_barrier_eV": 2.25, "hole_barrier_eV": 4.14, "work_of_separation_J_per_m2": 1.29, "shortest_distance_across_A": 2.05, "interface_dipole_eV": 1.12}, "standard_errors": {}, "definitions": {"electron_barrier_eV": "The substrate's conduction edge less the Fermi level.", "hole_barrier_eV": "The Fermi level less the substrate's valence edge.", "work_of_separation_J_per_m2": "The energy to part the interface into two relaxed slabs, with the film still strained.", "shortest_distance_across_A": "The shortest distance between an atom of the substrate and one of the film.", "interface_dipole_eV": "How far joining raises the film's levels against the substrate's, from where a common vacuum level puts them."}, "search": ["the learned potential PET-MAD, with D3's dispersion, relaxed 32 placings of 2 pairs of endings, and has a work of separation of 1.31 J/m² for this one", "LaOF ends, before relaxing and in one cell of its face, in F, La at 1.6 Å, O₂ at 2.9 Å (the cut goes through a plane of F₂, and leaves it partly filled, with F)", "TiSb₂ ends, before relaxing and in one cell of its face, in Sb, Ti₂ at 0.9 Å, Sb at 1.9 Å"], "other_endings": ["in the same DFT with TiSb₂ ending in Sb₂, Sb at 1.4 Å, Ti₂ at 2.4 Å, which ranks 0.96 J/m² behind: electron barrier 4.54 eV, hole barrier 1.85 eV, dipole −0.81 eV and work of separation 0.39 J/m², with a bare work function of 4.99 eV for TiSb₂ and Sb–F nearest across (its joined cell's furthest atom, of F, moved 2.45 Å; less sure, for a rearranged joined cell)"], "bonding": "shortest distance across 2.05 Å (Ti–F, the film's atom first); contacts within 1.17 times their covalent radii and 0.7 Å of both atoms' shortest: Ti–F 9.7 per nm² at 2.05–2.25 Å, Sb–La 7.3 per nm² at 3.20–3.53 Å, Ti–La 1.2 per nm² at 3.85 Å", "structure": {"cell_A": [[4.059, 4.059, 0.0], [-12.176, 8.117, 0.0], [0.0, 0.0, 50.4]], "symbols": "F La O O La F F La O O La F F La O O La F F La O O La F F La O O La F F La O O La F F La O O La F F La O O La F F La O O La F F La O O La F F La O O La F F La O O La F F La O O La F F La O O La F F La O O La F F La O O La F F La O O La F F La O O La F F La O O La F F La O O La F Sb Sb Sb Ti Ti Sb Sb Sb Sb Ti Ti Sb Sb Sb Sb Ti Ti Sb Sb Sb Sb Ti Ti Sb Sb Sb Sb Ti Ti Sb Sb Sb Sb Ti Ti Sb Sb Sb Sb Ti Ti Sb Sb Sb Sb Ti Ti Sb Sb Sb Sb Ti Ti Sb", "substrate_atoms": 120, "positions_from_the_learned_potential_A": [[-8.09, 8.12, 6.94], [-8.12, 10.14, 8.29], [-8.12, 8.12, 9.69], [-6.09, 10.15, 9.45], [-6.09, 8.12, 10.83], [-8.12, 8.12, 12.49], [-6.09, 10.15, 12.49], [-8.12, 10.15, 14.13], [-8.12, 8.12, 15.39], [-6.09, 10.15, 15.39], [-6.09, 8.12, 16.64], [-8.12, 8.12, 18.29], [-6.09, 10.15, 18.29], [-8.12, 10.15, 19.93], [-8.12, 8.12, 21.18], [-6.09, 10.15, 21.18], [-6.09, 8.12, 22.44], [-8.12, 8.12, 24.08], [-6.09, 10.15, 24.08], [-8.11, 10.18, 25.72], [-8.1, 8.14, 27.01], [-6.08, 10.18, 26.98], [-6.07, 8.12, 28.15], [-3.88, 7.73, 29.99], [-4.03, 4.06, 6.94], [-4.06, 6.08, 8.29], [-4.06, 4.06, 9.69], [-2.03, 6.09, 9.45], [-2.03, 4.06, 10.83], [-4.06, 4.06, 12.49], [-2.03, 6.09, 12.49], [-4.06, 6.09, 14.13], [-4.06, 4.06, 15.39], [-2.03, 6.09, 15.39], [-2.03, 4.06, 16.64], [-4.06, 4.06, 18.29], [-2.03, 6.09, 18.29], [-4.06, 6.09, 19.93], [-4.06, 4.06, 21.18], [-2.03, 6.09, 21.18], [-2.03, 4.06, 22.44], [-4.06, 4.06, 24.08], [-2.03, 6.09, 24.08], [-4.07, 6.06, 25.68], [-4.1, 4.02, 26.93], [-2.07, 6.06, 27.01], [-2.09, 3.99, 28.18], [-1.07, 4.93, 30.2], [-4.03, 8.12, 6.94], [-8.12, 6.08, 8.29], [-4.06, 8.12, 9.69], [-6.09, 6.09, 9.45], [-2.03, 8.12, 10.83], [-4.06, 8.12, 12.49], [-6.09, 6.09, 12.49], [-8.12, 6.09, 14.13], [-4.06, 8.12, 15.39], [-6.09, 6.09, 15.39], [-2.03, 8.12, 16.64], [-4.06, 8.12, 18.29], [-6.09, 6.09, 18.29], [-8.12, 6.09, 19.93], [-4.06, 8.12, 21.18], [-6.09, 6.09, 21.18], [-2.03, 8.12, 22.44], [-4.06, 8.12, 24.08], [-6.09, 6.09, 24.08], [-8.14, 6.11, 25.69], [-4.1, 8.11, 26.93], [-6.1, 6.06, 26.96], [-2.08, 8.11, 28.14], [-6.56, 6.34, 29.99], [-12.15, 8.12, 6.94], [-0.0, 2.02, 8.29], [-0.0, 0.0, 9.69], [-10.15, 10.15, 9.45], [-10.15, 8.12, 10.83], [0.0, 0.0, 12.49], [2.03, 2.03, 12.49], [-0.0, 2.03, 14.13], [0.0, 0.0, 15.39], [2.03, 2.03, 15.39], [-10.15, 8.12, 16.64], [0.0, 0.0, 18.29], [2.03, 2.03, 18.29], [-0.0, 2.03, 19.93], [0.0, 0.0, 21.18], [2.03, 2.03, 21.18], [-10.15, 8.12, 22.44], [0.0, 0.0, 24.08], [2.03, 2.03, 24.08], [0.02, 2.05, 25.72], [-12.14, 8.15, 27.02], [2.05, 2.08, 26.96], [-10.12, 8.19, 28.2], [-8.74, 10.29, 29.55], [0.03, 4.06, 6.94], [-0.0, 6.08, 8.29], [-0.0, 4.06, 9.69], [-2.03, 2.03, 9.45], [2.02, 4.06, 10.83], [-0.0, 4.06, 12.49], [-2.03, 2.03, 12.49], [-0.0, 6.09, 14.13], [-0.0, 4.06, 15.39], [-2.03, 2.03, 15.39], [2.03, 4.06, 16.64], [-0.0, 4.06, 18.29], [-2.03, 2.03, 18.29], [-0.0, 6.09, 19.93], [-0.0, 4.06, 21.18], [-2.03, 2.03, 21.18], [2.03, 4.06, 22.44], [-0.0, 4.06, 24.08], [-2.03, 2.03, 24.08], [-0.01, 6.05, 25.71], [0.02, 4.06, 27.05], [-2.03, 2.01, 26.96], [2.08, 4.09, 28.26], [-2.7, 1.98, 29.93], [-10.31, 9.93, 43.46], [-0.3, 3.95, 43.46], [-7.98, 7.63, 42.16], [-8.68, 10.32, 41.09], [-10.7, 8.29, 41.1], [0.79, 2.88, 40.25], [-6.96, 6.59, 38.76], [-9.04, 8.64, 38.76], [0.79, 2.88, 37.32], [-10.71, 8.29, 36.4], [-8.68, 10.32, 36.4], [-8.01, 7.6, 35.5], [1.86, 1.94, 34.08], [-0.19, 3.95, 34.0], [-7.97, 7.67, 32.55], [-8.75, 10.28, 31.59], [-10.72, 8.24, 32.02], [0.52, 2.19, 30.54], [-4.9, 8.58, 43.46], [-7.06, 10.72, 43.46], [-2.57, 6.28, 42.16], [-7.33, 4.91, 41.09], [-5.29, 6.94, 41.1], [-5.97, 9.64, 40.25], [-1.55, 5.23, 38.76], [-3.62, 7.29, 38.76], [-5.97, 9.64, 37.32], [-5.3, 6.94, 36.4], [-7.32, 4.91, 36.4], [-2.59, 6.28, 35.51], [-4.94, 8.6, 34.02], [-7.07, 10.55, 34.09], [-2.56, 6.32, 32.62], [-7.26, 4.96, 31.64], [-5.26, 7.01, 31.64], [-5.87, 9.98, 30.8], [-3.55, 3.17, 43.46], [-5.71, 5.31, 43.46], [-1.22, 0.87, 42.16], [-1.92, 3.56, 41.09], [0.12, 5.58, 41.1], [-4.62, 4.23, 40.25], [3.86, 3.88, 38.76], [-2.27, 1.88, 38.76], [-4.62, 4.23, 37.32], [0.12, 5.59, 36.4], [-1.91, 3.56, 36.4], [-1.23, 0.87, 35.51], [-3.57, 3.23, 34.04], [-5.63, 5.27, 34.01], [2.78, 4.83, 32.55], [-1.8, 3.58, 31.74], [0.16, 5.7, 31.68], [-4.37, 4.38, 30.8]], "relaxed_positions_A": [[-8.09, 8.12, 6.94], [-8.12, 10.14, 8.29], [-8.12, 8.12, 9.69], [-6.09, 10.15, 9.45], [-6.09, 8.12, 10.83], [-8.12, 8.12, 12.49], [-6.09, 10.15, 12.49], [-8.12, 10.15, 14.13], [-8.12, 8.12, 15.39], [-6.09, 10.15, 15.39], [-6.09, 8.12, 16.64], [-8.12, 8.12, 18.29], [-6.09, 10.15, 18.29], [-8.12, 10.15, 19.93], [-8.12, 8.12, 21.18], [-6.09, 10.15, 21.18], [-6.09, 8.12, 22.44], [-8.12, 8.12, 24.08], [-6.09, 10.15, 24.08], [-8.1, 10.18, 25.75], [-8.1, 8.13, 27.01], [-6.08, 10.18, 26.99], [-6.07, 8.1, 28.2], [-3.88, 7.77, 29.99], [-4.03, 4.06, 6.94], [-4.06, 6.08, 8.29], [-4.06, 4.06, 9.69], [-2.03, 6.09, 9.45], [-2.03, 4.06, 10.83], [-4.06, 4.06, 12.49], [-2.03, 6.09, 12.49], [-4.06, 6.09, 14.13], [-4.06, 4.06, 15.39], [-2.03, 6.09, 15.39], [-2.03, 4.06, 16.64], [-4.06, 4.06, 18.29], [-2.03, 6.09, 18.29], [-4.06, 6.09, 19.93], [-4.06, 4.06, 21.18], [-2.03, 6.09, 21.18], [-2.03, 4.06, 22.44], [-4.06, 4.06, 24.08], [-2.03, 6.09, 24.08], [-4.08, 6.04, 25.72], [-4.1, 4.0, 26.96], [-2.08, 6.04, 27.02], [-2.07, 3.96, 28.22], [-1.08, 5.0, 30.2], [-4.03, 8.12, 6.94], [-8.12, 6.08, 8.29], [-4.06, 8.12, 9.69], [-6.09, 6.09, 9.45], [-2.03, 8.12, 10.83], [-4.06, 8.12, 12.49], [-6.09, 6.09, 12.49], [-8.12, 6.09, 14.13], [-4.06, 8.12, 15.39], [-6.09, 6.09, 15.39], [-2.03, 8.12, 16.64], [-4.06, 8.12, 18.29], [-6.09, 6.09, 18.29], [-8.12, 6.09, 19.93], [-4.06, 8.12, 21.18], [-6.09, 6.09, 21.18], [-2.03, 8.12, 22.44], [-4.06, 8.12, 24.08], [-6.09, 6.09, 24.08], [-8.15, 6.1, 25.72], [-4.12, 8.1, 26.94], [-6.11, 6.04, 26.97], [-2.1, 8.1, 28.18], [-6.53, 6.38, 30.01], [-12.15, 8.12, 6.94], [-0.0, 2.02, 8.29], [-0.0, 0.0, 9.69], [-10.15, 10.15, 9.45], [-10.15, 8.12, 10.83], [0.0, 0.0, 12.49], [2.03, 2.03, 12.49], [0.0, 2.03, 14.13], [0.0, 0.0, 15.39], [2.03, 2.03, 15.39], [-10.15, 8.12, 16.64], [0.0, 0.0, 18.29], [2.03, 2.03, 18.29], [0.0, 2.03, 19.93], [0.0, 0.0, 21.18], [2.03, 2.03, 21.18], [-10.15, 8.12, 22.44], [0.0, 0.0, 24.08], [2.03, 2.03, 24.08], [0.02, 2.05, 25.74], [-12.13, 8.15, 27.01], [2.06, 2.08, 26.94], [-10.13, 8.2, 28.22], [-8.69, 10.28, 29.51], [0.03, 4.06, 6.94], [-0.0, 6.08, 8.29], [-0.0, 4.06, 9.69], [-2.03, 2.03, 9.45], [2.02, 4.06, 10.83], [0.0, 4.06, 12.49], [-2.03, 2.03, 12.49], [0.0, 6.09, 14.13], [0.0, 4.06, 15.39], [-2.03, 2.03, 15.39], [2.03, 4.06, 16.64], [0.0, 4.06, 18.29], [-2.03, 2.03, 18.29], [0.0, 6.09, 19.93], [0.0, 4.06, 21.18], [-2.03, 2.03, 21.18], [2.03, 4.06, 22.44], [0.0, 4.06, 24.08], [-2.03, 2.03, 24.08], [-0.01, 6.04, 25.74], [0.01, 4.07, 27.04], [-2.02, 2.0, 26.94], [2.08, 4.08, 28.28], [-2.73, 1.94, 29.86], [-10.26, 9.98, 43.48], [-0.24, 4.01, 43.48], [-7.93, 7.68, 42.18], [-8.62, 10.38, 41.1], [-10.65, 8.34, 41.11], [0.85, 2.93, 40.27], [-6.91, 6.64, 38.77], [-8.98, 8.69, 38.78], [0.85, 2.93, 37.34], [-10.65, 8.34, 36.41], [-8.62, 10.37, 36.41], [-7.94, 7.66, 35.52], [1.91, 1.97, 34.09], [-0.15, 3.98, 34.02], [-7.91, 7.73, 32.6], [-8.66, 10.32, 31.55], [-10.7, 8.28, 32.03], [0.51, 2.25, 30.53], [-4.84, 8.63, 43.48], [-7.01, 10.77, 43.48], [-2.51, 6.33, 42.18], [-7.27, 4.97, 41.1], [-5.24, 6.99, 41.11], [-5.92, 9.7, 40.27], [-1.5, 5.29, 38.77], [-3.57, 7.34, 38.78], [-5.92, 9.7, 37.34], [-5.24, 6.99, 36.41], [-7.27, 4.96, 36.41], [-2.53, 6.33, 35.53], [-4.86, 8.68, 34.02], [-7.01, 10.6, 34.11], [-2.48, 6.4, 32.67], [-7.2, 5.01, 31.67], [-5.2, 7.06, 31.67], [-5.78, 10.05, 30.78], [-3.49, 3.22, 43.48], [-5.65, 5.36, 43.48], [-1.16, 0.92, 42.18], [-1.86, 3.61, 41.1], [0.18, 5.64, 41.11], [-4.56, 4.29, 40.27], [3.91, 3.93, 38.77], [-2.22, 1.93, 38.78], [-4.56, 4.29, 37.34], [0.17, 5.64, 36.41], [-1.86, 3.61, 36.41], [-1.19, 0.9, 35.51], [-3.52, 3.27, 34.04], [-5.57, 5.34, 34.01], [2.78, 4.85, 32.57], [-1.8, 3.63, 31.77], [0.21, 5.73, 31.67], [-4.33, 4.45, 30.78]], "largest_force_eV_per_A": 0.057}, "notes_on_the_results": {"warnings": ["LaOF's bare levels, and so the dipole, are those of its partly filled plane, and may be far from a real surface's. So may the line-up, where the crystals hardly bond.", "The joined cell has rearranged, moving an atom of F in LaOF by 3.2 Å, and another search could end elsewhere.", "The crystals have begun to react or mix, and the values include that. These atoms have lost at least half of their shortest bonds to their own crystal, and are bonded to the other: 1 F of LaOF (from La to Ti)."]}, "run_times": ["structure search with the learned potential PET-MAD and D3 (174 atoms): 458 s on 16 vCPUs (AMD EPYC).", "r²SCAN+rVV10 potentials and edges of a bulk crystal in our DFT code (6 atoms): 4 s on 16 vCPUs (AMD EPYC).", "HSE06 band edges of a bulk crystal in our DFT code (6 atoms): 8 s on 16 vCPUs (AMD EPYC).", "r²SCAN+rVV10 relaxation of a slab in our DFT code, 5 runs (54 to 174 atoms): 114 to 1,463 s each on 16 vCPUs (AMD EPYC).", "r²SCAN+rVV10 single point of a slab in our DFT code, 5 runs (54 to 174 atoms): 52 to 513 s each on 16 vCPUs (AMD EPYC, Intel Xeon)."]}